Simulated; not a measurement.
{"series": "Paramagnetic pairs with Ta on a site of Hf in Hf₀.₅Zr₀.₅O₂ in hafnia's polar orthorhombic form, with Hf and Zr in alternate (001) planes, at the charge 0", "what_changes": "its partner (a small v is a vacancy)", "about": "These values are gathered from the members' own records, and the series may have further members that aren't given here. A pair of members is compared in the methods that have both. The methods disagree on it if two put it in opposite orders, each by more than any stated margin, and it's otherwise too close to tell if one is within that margin. Signs are counted likewise. A percentage is null where the mean size is within the margin. Agreement between methods doesn't show that they're right.", "quantities": [{"quantity": "the principal hyperfine coupling of ¹⁷⁷Hf, for the shell and along the axis where it's largest in HSE06, in MHz", "methods_and_checks": ["These are calculated by DFT in VASP, in HSE06, a dielectric-dependent PBE0, r²SCAN and PBEsol, all at HSE06's static structure, with no spin–orbit coupling. Even in the hybrids, a small isotropic part can be off by tens of per cent or more for that reason, as each record's tests on radicals show. Each cell has one k-point. For the same spin density a coupling goes as 1/S. Against measured couplings, HSE06's median error in size was 7% for nuclei other than transition-metal guests' own, which passed our check, and 39% for those, which missed it: d³ and d⁵ ions were too small, and the d⁷ and d⁸ ions of Co, Ni and Cu too large."], "members": [{"member": "C_O, S = 1/2", "note": "on site 2 of O's 4 kinds (2 Hf and 1 Zr at a mean 2.11 Å in the crystal); a small coupling of Zr is rough; the PAW file's error in its metal's a is large; never the lowest charge", "HSE06": -12.4, "DD-PBE0": -12.0, "r²SCAN": -16.7, "PBEsol": -9.96}, {"member": "Mg_Hf, S = 1/2", "note": "a small coupling of Zr is rough", "HSE06": -16.9, "DD-PBE0": -16.5, "r²SCAN": -17.3, "PBEsol": -14.8}, {"member": "Si_Hf, S = 1/2", "note": "a small coupling of Zr is rough; the PAW file's error in its metal's a is large; never the lowest charge", "HSE06": 2.65, "DD-PBE0": 2.66, "r²SCAN": 2.05, "PBEsol": 2.56}, {"member": "Sr_Hf, S = 1/2", "note": "a small coupling of Zr is rough; never the lowest charge", "HSE06": -27.5, "DD-PBE0": -26.0, "r²SCAN": -24.5, "PBEsol": -19.9}, {"member": "v_O, S = 1/2", "note": "on site 3 of O's 4 kinds (2 Hf and 2 Zr at a mean 2.19 Å in the crystal); a small coupling of Zr is rough; the PAW file's error in its metal's a is large", "HSE06": 17.4, "DD-PBE0": 17.7, "r²SCAN": 16.9, "PBEsol": 18.1}], "agreement": {"margin": 1.0, "all methods": {"on_each_member's_sign": {"agree": 5, "disagree": 0}, "on_each_pair's_order": {"agree": 9, "disagree": 0, "too_close_to_tell": 1}}, "DD-PBE0 against HSE06": {"on_each_member's_sign": {"agree": 5, "disagree": 0}, "on_each_pair's_order": {"agree": 10, "disagree": 0}, "mean_difference": 0.522, "mean_absolute_difference_as_percent_of_the_mean_size": 3.4, "mean_absolute_difference_in_changes_between_members_as_percent_of_their_mean_size": 2.8}, "r²SCAN against HSE06": {"on_each_member's_sign": {"agree": 5, "disagree": 0}, "on_each_pair's_order": {"agree": 9, "disagree": 0, "too_close_to_tell": 1}, "mean_difference": -0.56, "mean_absolute_difference_as_percent_of_the_mean_size": 11.5, "mean_absolute_difference_in_changes_between_members_as_percent_of_their_mean_size": 13.5}, "PBEsol against HSE06": {"on_each_member's_sign": {"agree": 5, "disagree": 0}, "on_each_pair's_order": {"agree": 10, "disagree": 0}, "mean_difference": 2.55, "mean_absolute_difference_as_percent_of_the_mean_size": 16.8, "mean_absolute_difference_in_changes_between_members_as_percent_of_their_mean_size": 15.7}}}, {"quantity": "the principal hyperfine coupling of ¹⁷O, for the shell and along the axis where it's largest in HSE06, in MHz", "methods_and_checks": ["These are calculated by DFT in VASP, in HSE06, a dielectric-dependent PBE0, r²SCAN and PBEsol, all at HSE06's static structure, with no spin–orbit coupling. Even in the hybrids, a small isotropic part can be off by tens of per cent or more for that reason, as each record's tests on radicals show. Each cell has one k-point. For the same spin density a coupling goes as 1/S. Against measured couplings, HSE06's median error in size was 7% for nuclei other than transition-metal guests' own, which passed our check, and 39% for those, which missed it: d³ and d⁵ ions were too small, and the d⁷ and d⁸ ions of Co, Ni and Cu too large."], "members": [{"member": "C_O, S = 1/2", "note": "on site 2 of O's 4 kinds (2 Hf and 1 Zr at a mean 2.11 Å in the crystal); a small coupling of Zr is rough; the PAW file's error in its metal's a is large; never the lowest charge", "HSE06": -35.3, "DD-PBE0": -34.7, "r²SCAN": -37.8, "PBEsol": -31.5}, {"member": "Mg_Hf, S = 1/2", "note": "a small coupling of Zr is rough", "HSE06": -304.0, "DD-PBE0": -296.0, "r²SCAN": -336.0, "PBEsol": -216.0}, {"member": "Si_Hf, S = 1/2", "note": "a small coupling of Zr is rough; the PAW file's error in its metal's a is large; never the lowest charge", "HSE06": 8.01, "DD-PBE0": 7.66, "r²SCAN": 3.51, "PBEsol": 6.66}, {"member": "Sr_Hf, S = 1/2", "note": "a small coupling of Zr is rough; never the lowest charge", "HSE06": -248.0, "DD-PBE0": -240.0, "r²SCAN": -267.0, "PBEsol": -193.0}, {"member": "v_O, S = 1/2", "note": "on site 3 of O's 4 kinds (2 Hf and 2 Zr at a mean 2.19 Å in the crystal); a small coupling of Zr is rough; the PAW file's error in its metal's a is large", "HSE06": -17.1, "DD-PBE0": -17.3, "r²SCAN": -20.2, "PBEsol": -16.4}], "agreement": {"margin": 1.0, "all methods": {"on_each_member's_sign": {"agree": 5, "disagree": 0}, "on_each_pair's_order": {"agree": 10, "disagree": 0}}, "DD-PBE0 against HSE06": {"on_each_member's_sign": {"agree": 5, "disagree": 0}, "on_each_pair's_order": {"agree": 10, "disagree": 0}, "mean_difference": 3.21, "mean_absolute_difference_as_percent_of_the_mean_size": 2.8, "mean_absolute_difference_in_changes_between_members_as_percent_of_their_mean_size": 2.9}, "r²SCAN against HSE06": {"on_each_member's_sign": {"agree": 5, "disagree": 0}, "on_each_pair's_order": {"agree": 10, "disagree": 0}, "mean_difference": -12.2, "mean_absolute_difference_as_percent_of_the_mean_size": 10.0, "mean_absolute_difference_in_changes_between_members_as_percent_of_their_mean_size": 8.8}, "PBEsol against HSE06": {"on_each_member's_sign": {"agree": 5, "disagree": 0}, "on_each_pair's_order": {"agree": 10, "disagree": 0}, "mean_difference": 29.2, "mean_absolute_difference_as_percent_of_the_mean_size": 24.3, "mean_absolute_difference_in_changes_between_members_as_percent_of_their_mean_size": 27.3}}}, {"quantity": "the principal hyperfine coupling of ⁹¹Zr, for the shell and along the axis where it's largest in HSE06, in MHz", "methods_and_checks": ["These are calculated by DFT in VASP, in HSE06, a dielectric-dependent PBE0, r²SCAN and PBEsol, all at HSE06's static structure, with no spin–orbit coupling. Even in the hybrids, a small isotropic part can be off by tens of per cent or more for that reason, as each record's tests on radicals show. Each cell has one k-point. For the same spin density a coupling goes as 1/S. Against measured couplings, HSE06's median error in size was 7% for nuclei other than transition-metal guests' own, which passed our check, and 39% for those, which missed it: d³ and d⁵ ions were too small, and the d⁷ and d⁸ ions of Co, Ni and Cu too large."], "members": [{"member": "C_O, S = 1/2", "note": "on site 2 of O's 4 kinds (2 Hf and 1 Zr at a mean 2.11 Å in the crystal); a small coupling of Zr is rough; the PAW file's error in its metal's a is large; never the lowest charge", "HSE06": 5.18, "DD-PBE0": 4.95, "r²SCAN": 7.44, "PBEsol": 3.45}, {"member": "Mg_Hf, S = 1/2", "note": "a small coupling of Zr is rough", "HSE06": 10.1, "DD-PBE0": 9.53, "r²SCAN": 9.5, "PBEsol": 8.32}, {"member": "Si_Hf, S = 1/2", "note": "a small coupling of Zr is rough; the PAW file's error in its metal's a is large; never the lowest charge", "HSE06": -9.89, "DD-PBE0": -9.46, "r²SCAN": -6.48, "PBEsol": -4.91}, {"member": "Sr_Hf, S = 1/2", "note": "a small coupling of Zr is rough; never the lowest charge", "HSE06": -26.2, "DD-PBE0": -26.4, "r²SCAN": -25.2, "PBEsol": -22.9}, {"member": "v_O, S = 1/2", "note": "on site 3 of O's 4 kinds (2 Hf and 2 Zr at a mean 2.19 Å in the crystal); a small coupling of Zr is rough; the PAW file's error in its metal's a is large", "HSE06": 15.2, "DD-PBE0": 17.3, "PBEsol": 16.0}]}]}